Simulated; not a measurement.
{"material": "I4/mcm Hf₂Ge(211) on P4₂/mnm SnO₂(100)", "family": "metals on semiconductors and insulators", "design": {"substrate": "SnO2", "film": "Hf2Ge", "fit": 1}, "method": "One abrupt interface between two stoichiometric slabs in vacuum, at 0 K, with the film strained to the substrate. Indices are on the axes of each space group's standard setting. Each crystal was relaxed beforehand in r²SCAN+rVV10 in VASP. The learned potential PET-MAD ranked its faces and endings, and with D3 chose the arrangement, and but for magnetic metals and some other magnets set the film's thinning and inner displacements and each slab's far face, which DFT holds as they are. r²SCAN+rVV10 in our DFT code (PAW, 480 eV, dipole correction) relaxed up to 6 Å on each side of the interface, and the same atoms of each slab alone, for up to three pairs of endings. The values are those of the pair with the highest work of separation less the cost of its two cuts, which is the potential's less what the bare slabs gain in DFT. Band edges are those of the unstrained bulk crystals in HSE06, plus any spin–orbit shift from r²SCAN in VASP, lined up by the atoms' potentials in each slab's middle, and followed to the interface along any field there.", "check_against_measurements": {"summary": "The barriers were compared with published measurements on 249 pairs, whatever face was measured and with a pair's two barriers related by its measured gap, and were 0.45 eV off for electrons and 0.53 for holes (root mean square), with the largest misses on wide gaps. Their differences between two substrates under one metal beat predicting none, though for electrons only narrowly without the gaps of over 5 eV, but those between two metals on one substrate didn't: they were 0.44 eV off against 0.38, though 70% of those measured at 0.2 eV or more had the right sign. The works were compared with those of 62 pairs, mostly from liquid drops on ceramics or glass and then raised by 28% (the median by which the solid metals' calculated surface energies exceed their liquids' measured surface tensions), and were 0.76 J/m² too high on average, most of all on nitrides, SiC and diamond, and their differences were worse than predicting none (1.04 against 0.54 J/m²). The dipole is unchecked. Where two metals' barriers were calculated to differ by 0.65 eV or more, the measured difference was typically a third of that, so a ranking of metals is the calculation's, and may not hold in real contacts. The 25 electron barriers that were calculated at 0.6 eV or less, with 1.5 eV or more for holes, were 0.5 eV too low on average. About a fifth of the library was added after this comparison: most of its magnets, ordered alloys and semimetals, every crystal of over 24 atoms, and those with Pr, Nd or a noble gas. Eleven electron barriers with those metals, seven of them Cr's, were then 0.77 eV off, or 0.43 without Cr on BN, which was 2.2 eV too low. Three more were stopped unfinished.", "properties": {"electron barrier": {"bar": "missed, with an error in a change of substrate of 0.63 eV, against a bar of 0.40 and 1.31 for predicting no change", "least_change_taken_as_resolved": "0.65 eV"}, "hole barrier": {"bar": "missed, with an error in a change of substrate of 0.80 eV, against a bar of 0.40 and 1.71 for predicting no change", "least_change_taken_as_resolved": "0.8 eV"}}, "failed": {"a barrier's change between two metals on one substrate": "an error of 0.44 eV, against a bar of 0.40 and 0.38 for predicting no change", "work of separation": "an error in a change of 1.04 J/m², against a bar of 0.45 and 0.54 for predicting no change"}}, "known_limit": "Against measurements of liquid metals on crystals with a gap, this method's works of separation did worse than predicting no change. They are those of ideal, clean faces, and can be many times the measured ones, above all on diamond, SiC and nitrides.", "warnings": ["Nothing tests how far the two crystals would react in time, or whether this interface could be grown. Other faces, endings or oxygen contents can give very different values."], "caution": "Some of these results are doubtful; see the notes after them.", "substrate": {"formula": "SnO2", "space_group": "P4_2/mnm", "lattice_lengths_A": [4.752, 4.752, 3.205], "face": "(100)", "cells_in_the_ending": 1, "outer_planes_before_relaxing": "O, Sn at 0.9 Å, O at 1.8 Å, O at 2.4 Å", "on_the_relaxed_bare_face": "each element's outermost atom lies at a depth of 0.0 Å for O and 1.0 Å for Sn", "hse06_gap_eV": 2.85, "r2scan_rvv10_gap_without_spin_orbit_coupling_eV": 1.75, "spin_orbit_coupling_included": true, "bare_ionisation_energy_eV": 9.29, "bare_electron_affinity_eV": 6.43}, "film": {"formula": "Hf2Ge", "space_group": "I4/mcm", "lattice_lengths_A": [6.576, 6.576, 5.258], "face": "(211)", "cells_in_the_ending": 1, "outer_planes_before_relaxing": "HfGe, Hf₂ at 0.6 Å, HfGe at 1.2 Å, HfGe at 2.7 Å", "on_the_relaxed_bare_face": "each element's outermost atom lies at a depth of 0.0 Å for Ge and 0.5 Å for Hf", "note": "The lattice lengths are the unstrained crystal's, and the bare levels the strained film's.", "bare_work_function_eV": 4.28}, "fit": "2 cells of Hf₂Ge(211) on 6 of SnO₂(100), with [11-3] along [010], in 91.4 Å² and 204 atoms; the film is strained by +3.8% and −0.6% in the plane and −0.5% along its normal", "values": {"electron_barrier_eV": -0.53, "hole_barrier_eV": 3.38, "work_of_separation_J_per_m2": 3.93, "shortest_distance_across_A": 1.95, "interface_dipole_eV": -1.63}, "standard_errors": {"electron_barrier_eV": 0.53, "hole_barrier_eV": 0.53, "interface_dipole_eV": 0.53}, "definitions": {"electron_barrier_eV": "The substrate's conduction edge less the Fermi level.", "hole_barrier_eV": "The Fermi level less the substrate's valence edge.", "work_of_separation_J_per_m2": "The energy to part the interface into two relaxed slabs, with the film still strained.", "shortest_distance_across_A": "The shortest distance between an atom of the substrate and one of the film.", "interface_dipole_eV": "How far joining raises the film's levels against the substrate's, from where a common vacuum level puts them.", "standard_errors": "Rough allowances for tied endings, a field in a slab, charge in r²SCAN's bands or a semimetal's gap on the k-mesh. They aren't statistical, and leave out the method's own error."}, "search": ["the learned potential PET-MAD, with D3's dispersion, relaxed 32 placings, and has a work of separation of 3.92 J/m² for this one", "SnO₂ ends, before relaxing and in one cell of its face, in O, Sn at 0.9 Å, O at 1.8 Å, O at 2.4 Å", "Hf₂Ge ends, before relaxing and in one cell of its face, in HfGe, Hf₂ at 0.6 Å, HfGe at 1.2 Å, HfGe at 2.7 Å"], "other_endings": [], "bonding": "shortest distance across 1.95 Å (Ge–O, the film's atom first); contacts within 1.17 times their covalent radii and 0.7 Å of both atoms' shortest: Ge–O 1.1 per nm² at 1.95 Å, Hf–O 16.4 per nm² at 1.99–2.22 Å, Ge–Sn 1.1 per nm² at 2.76 Å", "structure": {"cell_A": [[0.0, 9.504, 0.0], [-9.614, -4.752, 0.0], [0.0, 0.0, 44.8]], "symbols": "O Sn O O Sn O O Sn O O Sn O O Sn O O Sn O O Sn O O Sn O O Sn O O Sn O O Sn O O Sn O O Sn O O Sn O O Sn O O Sn O O Sn O O Sn O O Sn O O Sn O O Sn O O Sn O O Sn O O Sn O O Sn O O Sn O O Sn O O Sn O O Sn O O Sn O O Sn O O Sn O O Sn O O Sn O O Sn O O Sn O O Sn O O Sn O O Sn O O Sn O O Sn O O Sn O O Sn O O Sn O O Sn O O Sn O O Sn O O Sn O Ge Hf Hf Hf Hf Ge Ge Hf Hf Hf Hf Ge Ge Hf Hf Hf Hf Ge Ge Hf Hf Hf Hf Ge Ge Hf Hf Hf Hf Ge Ge Hf Hf Hf Hf Ge Ge Hf Hf Hf Hf Ge Ge Hf Hf Hf Hf Ge Ge Hf Hf Hf Hf Ge Ge Hf Hf Hf Hf Ge", "substrate_atoms": 144, "positions_from_the_learned_potential_A": [[-6.41, 1.73, 6.59], [-4.81, 2.32, 7.63], [-6.41, 3.43, 8.49], [-4.81, 0.97, 9.15], [-6.41, 0.01, 10.03], [-4.81, 3.82, 10.94], [-6.41, 1.45, 11.49], [-4.81, 2.38, 12.4], [-6.41, 3.3, 13.33], [-4.81, 0.92, 13.86], [-6.41, 0.0, 14.78], [-4.81, 3.83, 15.7], [-6.41, 1.45, 16.23], [-4.81, 2.38, 17.15], [-6.41, 3.3, 18.08], [-4.81, 0.92, 18.61], [-6.41, 0.0, 19.53], [-4.81, 3.88, 20.53], [-6.39, 1.47, 21.01], [-4.79, 2.42, 21.94], [-6.43, 3.2, 22.97], [-4.78, 0.87, 23.32], [-6.43, 0.05, 24.16], [-4.55, 3.37, 25.7], [-6.41, -3.03, 6.59], [-4.81, 7.07, 7.63], [-6.41, -1.33, 8.49], [-4.81, 5.72, 9.15], [-6.41, 4.76, 10.03], [-4.81, -0.93, 10.94], [-6.41, 6.2, 11.49], [-4.81, 7.13, 12.4], [-6.41, -1.45, 13.33], [-4.81, 5.68, 13.86], [-6.41, 4.75, 14.78], [-4.81, -0.92, 15.7], [-6.41, 6.2, 16.23], [-4.81, 7.13, 17.15], [-6.41, -1.45, 18.08], [-4.81, 5.68, 18.61], [-6.41, 4.75, 19.53], [-4.8, -0.88, 20.52], [-6.39, 6.24, 20.94], [-4.8, 7.12, 21.88], [-6.42, -1.54, 22.9], [-4.86, 5.59, 23.27], [-6.46, 4.78, 24.25], [-5.23, -2.43, 26.43], [-3.21, 1.73, 6.59], [-1.6, 2.32, 7.63], [-3.2, 3.43, 8.49], [-1.6, 0.97, 9.15], [-3.21, 0.01, 10.03], [-1.6, 3.82, 10.94], [-3.2, 1.45, 11.49], [-1.6, 2.38, 12.4], [-3.2, 3.3, 13.33], [-1.6, 0.92, 13.86], [-3.2, 0.0, 14.78], [-1.6, 3.83, 15.7], [-3.2, 1.45, 16.23], [-1.6, 2.38, 17.15], [-3.2, 3.3, 18.08], [-1.6, 0.92, 18.61], [-3.2, 0.0, 19.53], [-1.61, 3.87, 20.5], [-3.22, 1.48, 21.01], [-1.63, 2.39, 21.9], [-3.18, 3.29, 22.99], [-1.65, 0.9, 23.41], [-3.23, -0.03, 24.35], [-1.94, 3.39, 26.27], [-3.21, 6.48, 6.59], [-1.6, 7.07, 7.63], [-3.2, -1.33, 8.49], [-1.6, 5.72, 9.15], [-3.21, 4.76, 10.03], [-1.6, 8.57, 10.94], [-3.2, 6.2, 11.49], [-1.6, 7.13, 12.4], [-3.2, -1.45, 13.33], [-1.6, 5.68, 13.86], [-3.2, 4.75, 14.78], [-1.6, 8.58, 15.7], [-3.2, 6.2, 16.23], [-1.6, 7.13, 17.15], [-3.2, -1.45, 18.08], [-1.6, 5.68, 18.61], [-3.2, 4.75, 19.53], [-1.61, 8.61, 20.52], [-3.18, 6.2, 21.02], [-1.58, 7.1, 21.92], [-3.2, 7.92, 22.99], [-1.47, 5.59, 23.39], [-3.19, 4.93, 24.35], [-0.69, 5.83, 26.22], [-0.0, 1.73, 6.59], [-8.01, -2.43, 7.63], [-9.61, -1.33, 8.49], [-8.01, -3.78, 9.15], [-0.0, 0.01, 10.03], [-8.01, -0.93, 10.94], [-9.61, -3.3, 11.49], [-8.01, -2.38, 12.4], [0.0, 3.3, 13.33], [-8.01, -3.83, 13.86], [0.0, 0.0, 14.78], [-8.01, -0.92, 15.7], [0.0, 1.45, 16.23], [-8.01, -2.38, 17.15], [0.0, 3.3, 18.08], [-8.01, -3.83, 18.61], [0.0, 0.0, 19.53], [-8.01, -0.88, 20.5], [-0.04, 1.45, 20.97], [-8.02, -2.41, 21.81], [-9.61, -1.56, 22.82], [-8.02, -3.89, 23.22], [-9.61, -4.71, 24.24], [-8.09, -2.99, 26.44], [-0.0, 6.48, 6.59], [-8.01, 2.32, 7.63], [-9.61, 3.43, 8.49], [-8.01, 0.97, 9.15], [-0.0, 4.76, 10.03], [-8.01, 3.82, 10.94], [-9.61, 1.45, 11.49], [-8.01, 2.38, 12.4], [0.0, 8.05, 13.33], [-8.01, 0.92, 13.86], [0.0, 4.75, 14.78], [-8.01, 3.83, 15.7], [0.0, 6.2, 16.23], [-8.01, 2.38, 17.15], [0.0, 8.05, 18.08], [-8.01, 0.92, 18.61], [0.0, 4.75, 19.53], [-8.0, 3.88, 20.52], [-9.61, 1.48, 20.97], [-8.01, 2.38, 21.88], [-0.0, 8.01, 22.91], [-8.05, 0.9, 23.31], [-9.53, -0.16, 24.31], [-8.12, 2.64, 25.95], [-4.41, 0.42, 38.21], [-0.35, 2.65, 37.73], [-6.58, -1.32, 37.47], [-1.71, -0.37, 37.37], [-3.2, 2.69, 37.06], [-8.76, 0.4, 37.06], [-8.37, -2.02, 35.53], [-4.43, 0.35, 35.34], [-1.03, 1.15, 35.02], [-0.95, 4.36, 34.88], [-2.41, 7.52, 34.59], [-3.23, 2.76, 34.28], [-2.84, 0.4, 33.02], [-8.49, -1.98, 32.78], [-0.3, 5.93, 32.49], [-0.23, 9.15, 32.28], [-1.66, 2.8, 31.99], [-2.5, 7.55, 31.75], [-6.92, -1.95, 30.49], [-2.96, 0.41, 30.26], [-9.18, -3.57, 29.96], [-9.13, -0.39, 29.69], [-0.94, 7.61, 29.4], [-1.78, 2.77, 29.28], [-1.41, 0.47, 27.94], [-6.85, -1.9, 27.68], [-3.75, -1.23, 27.27], [-3.55, 2.28, 27.02], [-0.18, 2.69, 26.96], [-1.25, 7.67, 26.51], [-9.21, 2.8, 38.21], [-5.15, 5.02, 37.73], [-1.77, 5.8, 37.47], [-6.51, 2.01, 37.37], [-8.0, 5.07, 37.06], [-3.96, 7.53, 37.06], [-3.56, 5.11, 35.53], [-9.24, 2.72, 35.34], [-5.84, 3.53, 35.02], [-5.75, -2.77, 34.88], [-7.21, 0.39, 34.59], [-8.04, 5.13, 34.28], [-7.65, 2.78, 33.02], [-3.68, 5.15, 32.78], [-5.1, -1.2, 32.49], [-5.04, 2.02, 32.28], [-6.46, 5.18, 31.99], [-7.31, 0.42, 31.75], [-2.09, 5.22, 30.46], [-7.78, 2.83, 30.25], [-4.33, 3.61, 29.89], [-4.31, 6.83, 29.84], [-5.72, 0.38, 29.48], [-6.58, 5.22, 29.19], [-6.17, 2.78, 28.08], [-2.06, 5.13, 27.63], [-8.51, 1.24, 27.3], [-8.33, 4.36, 26.93], [-4.98, 5.04, 26.86], [-5.8, 0.59, 26.7]], "relaxed_positions_A": [[-6.41, 1.73, 6.59], [-4.81, 2.32, 7.63], [-6.41, 3.43, 8.49], [-4.81, 0.97, 9.15], [-6.41, 0.01, 10.03], [-4.81, 3.82, 10.94], [-6.41, 1.45, 11.49], [-4.81, 2.38, 12.4], [-6.41, 3.3, 13.33], [-4.81, 0.92, 13.86], [-6.41, 0.0, 14.78], [-4.81, 3.83, 15.7], [-6.41, 1.45, 16.23], [-4.81, 2.38, 17.15], [-6.41, 3.3, 18.08], [-4.81, 0.92, 18.61], [-6.41, 0.0, 19.53], [-4.81, 3.85, 20.5], [-6.39, 1.46, 21.01], [-4.79, 2.41, 21.96], [-6.42, 3.23, 22.95], [-4.78, 0.88, 23.36], [-6.43, 0.02, 24.23], [-4.52, 3.48, 25.69], [-6.41, -3.03, 6.59], [-4.81, 7.07, 7.63], [-6.41, -1.33, 8.49], [-4.81, 5.72, 9.15], [-6.41, 4.76, 10.03], [-4.81, -0.93, 10.94], [-6.41, 6.2, 11.49], [-4.81, 7.13, 12.4], [-6.41, -1.45, 13.33], [-4.81, 5.68, 13.86], [-6.41, 4.75, 14.78], [-4.81, -0.92, 15.7], [-6.41, 6.2, 16.23], [-4.81, 7.13, 17.15], [-6.41, -1.45, 18.08], [-4.81, 5.68, 18.61], [-6.41, 4.75, 19.53], [-4.8, -0.91, 20.48], [-6.41, 6.23, 20.93], [-4.81, 7.11, 21.88], [-6.43, -1.51, 22.86], [-4.87, 5.61, 23.3], [-6.48, 4.8, 24.27], [-5.27, -2.4, 26.41], [-3.21, 1.73, 6.59], [-1.6, 2.32, 7.63], [-3.2, 3.43, 8.49], [-1.6, 0.97, 9.15], [-3.21, 0.01, 10.03], [-1.6, 3.82, 10.94], [-3.2, 1.45, 11.49], [-1.6, 2.38, 12.4], [-3.2, 3.3, 13.33], [-1.6, 0.92, 13.86], [-3.2, 0.0, 14.78], [-1.6, 3.83, 15.7], [-3.2, 1.45, 16.23], [-1.6, 2.38, 17.15], [-3.2, 3.3, 18.08], [-1.6, 0.92, 18.61], [-3.2, 0.0, 19.53], [-1.61, 3.85, 20.48], [-3.22, 1.47, 21.01], [-1.64, 2.39, 21.92], [-3.19, 3.31, 22.98], [-1.67, 0.91, 23.46], [-3.23, -0.09, 24.37], [-1.92, 3.48, 26.27], [-3.21, 6.48, 6.59], [-1.6, 7.07, 7.63], [-3.2, -1.33, 8.49], [-1.6, 5.72, 9.15], [-3.21, 4.76, 10.03], [-1.6, 8.57, 10.94], [-3.2, 6.2, 11.49], [-1.6, 7.13, 12.4], [-3.2, -1.45, 13.33], [-1.6, 5.68, 13.86], [-3.2, 4.75, 14.78], [-1.6, 8.58, 15.7], [-3.2, 6.2, 16.23], [-1.6, 7.13, 17.15], [-3.2, -1.45, 18.08], [-1.6, 5.68, 18.61], [-3.2, 4.75, 19.53], [-1.61, 8.58, 20.48], [-3.2, 6.19, 21.0], [-1.58, 7.08, 21.9], [-3.2, 7.93, 22.92], [-1.47, 5.6, 23.35], [-3.19, 4.96, 24.36], [-0.67, 5.93, 26.19], [-0.0, 1.73, 6.59], [-8.01, -2.43, 7.63], [-9.61, -1.33, 8.49], [-8.01, -3.78, 9.15], [-0.0, 0.01, 10.03], [-8.01, -0.93, 10.94], [-9.61, -3.3, 11.49], [-8.01, -2.38, 12.4], [0.0, 3.3, 13.33], [-8.01, -3.83, 13.86], [0.0, 0.0, 14.78], [-8.01, -0.92, 15.7], [0.0, 1.45, 16.23], [-8.01, -2.38, 17.15], [0.0, 3.3, 18.08], [-8.01, -3.83, 18.61], [0.0, 0.0, 19.53], [-8.01, -0.9, 20.46], [-0.05, 1.44, 20.96], [-8.03, -2.4, 21.83], [-9.62, -1.54, 22.81], [-8.04, -3.88, 23.21], [-9.62, -4.74, 24.25], [-8.12, -2.91, 26.41], [-0.0, 6.48, 6.59], [-8.01, 2.32, 7.63], [-9.61, 3.43, 8.49], [-8.01, 0.97, 9.15], [-0.0, 4.76, 10.03], [-8.01, 3.82, 10.94], [-9.61, 1.45, 11.49], [-8.01, 2.38, 12.4], [0.0, 8.05, 13.33], [-8.01, 0.92, 13.86], [0.0, 4.75, 14.78], [-8.01, 3.83, 15.7], [0.0, 6.2, 16.23], [-8.01, 2.38, 17.15], [0.0, 8.05, 18.08], [-8.01, 0.92, 18.61], [0.0, 4.75, 19.53], [-8.0, 3.85, 20.49], [-9.59, 1.47, 20.96], [-8.0, 2.38, 21.89], [-0.01, 8.02, 22.86], [-8.03, 0.92, 23.34], [-9.54, -0.12, 24.32], [-8.07, 2.74, 25.94], [-4.4, 0.45, 38.25], [-0.34, 2.67, 37.78], [-6.57, -1.3, 37.52], [-1.7, -0.34, 37.42], [-3.19, 2.72, 37.1], [-8.76, 0.43, 37.1], [-8.36, -2.0, 35.58], [-4.42, 0.37, 35.39], [-1.02, 1.18, 35.07], [-0.94, 4.39, 34.92], [-2.4, 7.55, 34.63], [-3.22, 2.78, 34.32], [-2.83, 0.43, 33.07], [-8.48, -1.95, 32.83], [-0.29, 5.95, 32.53], [-0.23, 9.17, 32.33], [-1.65, 2.83, 32.03], [-2.49, 7.57, 31.79], [-6.91, -1.94, 30.52], [-2.93, 0.43, 30.3], [-9.18, -3.55, 29.99], [-9.1, -0.33, 29.73], [-0.92, 7.62, 29.45], [-1.77, 2.82, 29.3], [-1.41, 0.52, 27.93], [-6.86, -1.88, 27.7], [-3.75, -1.26, 27.26], [-3.52, 2.39, 27.02], [-0.2, 2.74, 27.01], [-1.2, 7.75, 26.64], [-9.21, 2.82, 38.25], [-5.15, 5.05, 37.78], [-1.76, 5.83, 37.52], [-6.51, 2.03, 37.42], [-7.99, 5.09, 37.1], [-3.95, 7.55, 37.1], [-3.55, 5.13, 35.58], [-9.23, 2.75, 35.39], [-5.83, 3.55, 35.07], [-5.75, -2.74, 34.92], [-7.21, 0.42, 34.63], [-8.03, 5.16, 34.32], [-7.64, 2.8, 33.07], [-3.67, 5.17, 32.83], [-5.1, -1.18, 32.53], [-5.03, 2.05, 32.33], [-6.46, 5.2, 32.03], [-7.3, 0.45, 31.79], [-2.07, 5.23, 30.5], [-7.76, 2.84, 30.29], [-4.33, 3.63, 29.95], [-4.29, 6.85, 29.84], [-5.73, 0.42, 29.54], [-6.56, 5.26, 29.24], [-6.15, 2.83, 28.12], [-2.05, 5.23, 27.64], [-8.5, 1.36, 27.31], [-8.25, 4.48, 26.92], [-4.99, 5.12, 26.91], [-5.72, 0.66, 26.82]], "largest_force_eV_per_A": 0.056}, "notes_on_the_results": {"warnings": ["The Fermi level has reached r²SCAN's own conduction band, whose carriers hold it back, so the barriers are less sure. The edges are read just behind the relaxed atoms.", "A negative barrier's size isn't reliable, since the edges were corrected after the charge had settled, and the k-mesh misses the band's extremum. It means that there is little or no barrier, and that the other is about the gap.", "The joined cell has rearranged, moving an atom of O in SnO₂ by 3.0 Å, and another search could end elsewhere.", "The crystals have begun to react or mix, and the values include that. These atoms have lost at least half of their shortest bonds to their own crystal, and are bonded to the other: 5 O of SnO₂ (from Sn to Hf) and 1 O of SnO₂ (from Sn to Ge)."]}, "run_times": ["structure search with the learned potential PET-MAD and D3 (204 atoms): 882 s on 16 vCPUs (AMD EPYC).", "r²SCAN+rVV10 potentials and edges of a bulk crystal in our DFT code (6 atoms): 6 s on 16 vCPUs (Intel Xeon).", "HSE06 band edges of a bulk crystal in our DFT code (6 atoms): 5 s on 16 vCPUs (AMD EPYC).", "r²SCAN+rVV10 relaxation of a slab in our DFT code, 3 runs (60 to 204 atoms): 99 to 840 s each on 16 vCPUs (AMD EPYC, Intel Xeon).", "r²SCAN+rVV10 single point of a slab in our DFT code (204 atoms): 357 s on 60 vCPUs (AMD EPYC).", "r²SCAN+rVV10 single point of a slab in our DFT code, 2 runs (60 to 144 atoms): 172 to 194 s each on 16 vCPUs (AMD EPYC, Intel Xeon)."]}